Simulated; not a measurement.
{"property": "nucleation of a metal on a surface: a small cluster, flat against heaped", "metal": "Ta", "atoms": 3, "substrate": "bare MgO(100)", "series": ["Ta clusters on bare MgO(100), by the number of atoms", "Clusters of 3 atoms on bare MgO(100), by the metal", "Clusters of 3 Ta atoms, by the substrate"], "slab": "The slab was cut from the bulk crystal, with 3 planes, of which the lowest is held. Its back is bare and relaxed. Its cell has 96 atoms.", "method": "Plane-wave PAW DFT, with a dipole correction, a 2×2 k-mesh shifted off Γ and 0.03 eV of Gaussian smearing, from which the energies are extrapolated to none. r²SCAN+rVV10 (cutoff 570 eV) chose the structures. PBEsol (510 eV) and rev-vdW-DF2 (510 eV) relaxed those again wherever they give a value, with no wider search. All are on r²SCAN+rVV10's lattice. In the DFT code each final energy had a search for lower electronic states with collinear spins, which doesn't try every magnetic order. There is no spin–orbit, zero-point or thermal term, and no vibrations were calculated. The free atom is in each method's lowest state, which needn't be the real atom's.", "search": "The learned potentials PET-MAD-S v1.6.0 and PET-OMat-S v1.0.0 (with D3) and a third one relaxed 390 random, grown and altered starts, and any that split or came within 4.3 Å of its periodic image was dropped. r²SCAN+rVV10 at 450 eV on a 1×1 k-mesh shifted off Γ began to relax 9 of their low structures, and went on with 6, of which 2 had the full settings. A potential also chose some of the relaxations' steps, but every structure here ends on DFT's own forces (at most 0.06 eV/Å, or 0.08 in the other relaxed methods).", "definitions": "A cluster is heaped if an atom sits on top of others, or stands over 1.2 Å above one and clearly further from the slab, so an upright one counts. Any other is called flat, and can be tilted, puckered or even three-dimensional. Either may be a saddle. One under which a bond of the slab has parted counts apart, as reacted. Reactions, alloying and defects weren't searched for. But for their difference, the energies are of the lower of flat and heaped, and a positive binding is a gain.", "known_errors": "This method missed our own marks against measurements. In r²SCAN+rVV10, dimers' binding on metals had a median error of 47% (0.09 eV; always guessing the measured median gives 34%), too strong in 6 of 14, with the right sign in 10 of 11 changes over 0.1 eV. Lone atoms' binding, nearly all on metals, had a median error of 26% (0.53 eV; always guessing the measured median gives 15%), too strong in 21 of 26, with the right sign in 48 of 62 changes over 0.1 eV. Whether the flat cluster of six is the lower gave the observed wetting in 50 of 59 pairs, and wrongly said 'wets' in 9 and 'does not wet' in 0, while guessing that metals alone are wetted gets 50. No nitride, silica or passivated face was among these. A search of twice the effort from another seed, on 25 random pairs of this sort, ended over 0.1 eV lower for 8 of 129 structures and as much higher for 1 (by at most 1.2 eV, or 11% of that one's binding against free atoms). It found 6 forms that the first hadn't, and missed 3. With a denser mesh (and a metal one layer thicker) or a wider sheet, the binding per atom of 12 clusters of four against free atoms moved by at most 0.09 eV (2%). Heaped less flat moved by at most 0.11 eV (10% of its mean size), but for one case whose new search missed the lowest heap, by 2.0 eV.", "energies_eV": {"binding per atom, against lone adatoms": {"r²SCAN+rVV10": 2.41, "PBEsol": 2.74, "rev-vdW-DF2": 2.55}, "binding of the last atom, against a lone adatom": {"r²SCAN+rVV10": 3.44, "PBEsol": 3.7, "rev-vdW-DF2": 3.52}, "energy per atom over the bulk metal": {"r²SCAN+rVV10": 3.95, "PBEsol": 3.98, "rev-vdW-DF2": 3.8}, "binding per atom, against free atoms": {"r²SCAN+rVV10": 4.35, "PBEsol": 4.95, "rev-vdW-DF2": 4.45}}, "agreement_on_the_sign": {"binding per atom, against lone adatoms": "all 3 methods agree"}, "forms_not_found": {"heaped": "Of the heaped structures that r²SCAN+rVV10 followed, 2 became flat."}, "structures_in_r²SCAN+rVV10": {"surface_cell_ang": [[11.87, 0.0], [0.0, 11.87]], "flat": {"shape": "planar", "raised_atoms": 0, "distances_between_neighbours_ang": [2.45, 2.45, 2.62], "each_atom's_nearest_in_the_slab_ang": ["O 2.08", "O 2.20", "O 2.19"], "heights_over_the_clean_slab's_highest_atom_but_H_ang": [2.12, 2.28, 2.28], "largest_move_of_a_slab_atom_but_H_ang": 0.23, "bader_charge_e": -0.1, "atoms'_Hirshfeld_moments_muB": [-1.2, -1.5, -1.5], "moment_of_the_cell_muB": -5.0, "highest_filled_and_lowest_empty_level_on_the_mesh_from_the_vacuum_eV": [-3.59, -2.92], "binding_within_the_cluster_lifted_off_and_frozen_eV": 9.21, "binding_of_that_frozen_cluster_to_the_slab_eV": 3.85, "distance_to_its_periodic_image_ang": 9.5, "atoms_from_its_middle_ang": ["Ta 0.97 -0.97 -0.11", "Ta 0.44 1.41 0.05", "Ta -1.41 -0.44 0.05"], "nearest_slab_atoms_ang": ["O 1.10 -1.10 -2.18", "O -2.00 -0.91 -2.01", "O 0.91 2.00 -2.01", "Mg -0.59 0.59 -2.36", "Mg 2.59 0.49 -2.13", "Mg -0.49 -2.59 -2.13", "Mg 2.56 -2.56 -2.28", "Mg -3.53 0.58 -2.22", "Mg -0.58 3.53 -2.22"]}}, "lone_adatom": {"binding_against_the_free_atom_eV": {"r²SCAN+rVV10": 1.95, "PBEsol": 2.21, "rev-vdW-DF2": 1.9}, "in_r²SCAN+rVV10": {"each_atom's_nearest_in_the_slab_ang": ["O 1.97"], "heights_over_the_clean_slab's_highest_atom_but_H_ang": [2.18], "largest_move_of_a_slab_atom_but_H_ang": 0.21, "bader_charge_e": -0.09, "atoms'_Hirshfeld_moments_muB": [2.7], "moment_of_the_cell_muB": 3.0, "highest_filled_and_lowest_empty_level_on_the_mesh_from_the_vacuum_eV": [-3.09, -2.08]}}, "free_atom's_unpaired_electrons": {"r²SCAN+rVV10": 3.0, "PBEsol": 3.0, "rev-vdW-DF2": 3.0, "HSE06+D3(BJ)": 3.0}, "bulk_metal_cohesive_energy_eV": {"r²SCAN+rVV10": 8.3, "PBEsol": 8.93, "rev-vdW-DF2": 8.26}, "clean_slab_in_r²SCAN+rVV10": {"band_edges_from_the_vacuum_on_a_2x2_mesh_through_Gamma_eV": [-5.46, -1.36]}, "other_runs": "Those of the lone adatom, the clean slab and the other references are in this pair's record of two atoms, and each smaller cluster's in its own.", "run_times": ["relaxations with a learned potential, and not DFT, 3 runs (99 atoms): 1 to 11 s each on one shared H100.", "search for a cluster's structures on the learned potential PET-MAD-S v1.6.0 (99 atoms): 447 s on 8 vCPUs (AMD EPYC).", "search for a cluster's structures on the learned potential PET-OMat-S v1.0.0 (99 atoms): 395 s on 8 vCPUs (Intel Xeon).", "r²SCAN+rVV10 points of a first look at a cluster, in the DFT code, 3 runs (99 atoms): 220 to 1,004 s each on 8 vCPUs (AMD EPYC).", "r²SCAN+rVV10 points of a first look at a cluster (first steps chosen on PET-MAD-S v1.6.0, corrected to them), in the DFT code, 3 runs (99 atoms): 206 to 487 s each on 8 vCPUs (AMD EPYC).", "r²SCAN+rVV10 points of a first look at a cluster (first steps chosen on PET-OMat-S v1.0.0, corrected to them), in the DFT code, 3 runs (99 atoms): 303 to 462 s each on 8 vCPUs (AMD EPYC).", "r²SCAN+rVV10 points that relax a cluster (first steps chosen on PET-OMat-S v1.0.0, corrected to them), in the DFT code, 3 runs (99 atoms): 102 to 1,244 s each on 8 vCPUs (AMD EPYC).", "r²SCAN+rVV10 points that relax a cluster (first steps chosen on PET-MAD-S v1.6.0, corrected to them), in the DFT code, 2 runs (99 atoms): 64 to 79 s each on 8 vCPUs (AMD EPYC).", "r²SCAN+rVV10 points that relax a cluster, in the DFT code (99 atoms): 357 s on 8 vCPUs (AMD EPYC).", "r²SCAN+rVV10 points that relax a cluster, with the search for lower states (first steps chosen on PET-OMat-S v1.0.0, corrected to them), in the DFT code (99 atoms): 726 s on 16 vCPUs (AMD EPYC).", "r²SCAN+rVV10 points that relax a cluster, with the search for lower states (first steps chosen on PET-MAD-S v1.6.0, corrected to them), in the DFT code (99 atoms): 1,142 s on 16 vCPUs (AMD EPYC).", "PBEsol points that relax a cluster, with the search for lower states (first steps chosen on PET-OMat-S v1.0.0, corrected to them), in the DFT code (99 atoms): 1,776 s on 16 vCPUs (Intel Xeon).", "rev-vdW-DF2 points that relax a cluster, with the search for lower states (first steps chosen on PET-OMat-S v1.0.0, corrected to them), in the DFT code (99 atoms): 792 s on 16 vCPUs (Intel Xeon).", "r²SCAN+rVV10 single points of a cluster lifted off its slab, with the search for lower states, in the DFT code (3 atoms): 170 s on 8 vCPUs (AMD EPYC)."]}